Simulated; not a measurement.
{"series": "Bi clusters on bare Si(100), with buckled dimers (p(2×2))", "what_changes": "the number of atoms", "about": "These values are gathered from the members' own records, and the series may have further members that aren't given here. A pair of members is compared in the methods that have both. The methods disagree on it if two put it in opposite orders, each by more than any stated margin, and it's otherwise too close to tell if one is within that margin. Signs are counted likewise. A percentage is null where the mean size is within the margin. Agreement between methods doesn't show that they're right.", "quantities": [{"quantity": "binding of the last atom, against a lone adatom, in eV", "methods_and_checks": ["Slab DFT in our DFT code, on the lowest flat and heaped clusters that a search with learned potentials and DFT found. Each semilocal method relaxed those, and any hybrid's or VASP's values are single points. A positive binding is a gain. One that breaks or much stretches a bond of the slab counts as reacted, and is used only where no other was found, or where most clusters react. A cluster is heaped if an atom sits on top of others, or stands over 1.2 Å above one and clearly further from the slab, so an upright one counts. Any other is called flat, and can be tilted, puckered or even three-dimensional. Either may be a saddle. This method missed our own marks against measurements. In r²SCAN+rVV10, dimers' binding on metals had a median error of 47% (0.09 eV; always guessing the measured median gives 34%), too strong in 6 of 14, with the right sign in 10 of 11 changes over 0.1 eV. Lone atoms' binding, nearly all on metals, had a median error of 26% (0.53 eV; always guessing the measured median gives 15%), too strong in 21 of 26, with the right sign in 48 of 62 changes over 0.1 eV. Whether the flat cluster of six is the lower gave the observed wetting in 50 of 59 pairs, and wrongly said 'wets' in 9 and 'does not wet' in 0, while guessing that metals alone are wetted gets 50. No nitride, silica or passivated face was among these. The search can miss a form's lowest cluster, and the slab, its mesh or a sheet's cell can be too small. A search of twice the effort from another seed, on 25 random pairs whose surface mostly stays intact, ended over 0.1 eV lower for 8 of 129 structures and as much higher for 1 (by at most 1.2 eV, or 11% of that one's binding against free atoms). It found 6 forms that the first hadn't, and missed 3. With a denser mesh (and a metal one layer thicker) or a wider sheet, the binding per atom of 12 clusters of four against free atoms moved by at most 0.09 eV (2%). Heaped less flat moved by at most 0.11 eV (10% of its mean size), but for one case whose new search missed the lowest heap, by 2.0 eV."], "members": [{"member": "2 atoms", "note": "In PBEsol its lone adatom is another, from a wider search. Its own record lists doubts.", "r²SCAN+rVV10": 1.42, "PBEsol": 1.43, "rev-vdW-DF2": 1.57, "HSE06+D3(BJ)": 1.5}, {"member": "3 atoms", "note": "In PBEsol its lone adatom is another, from a wider search. Its own record lists doubts.", "r²SCAN+rVV10": 0.15, "PBEsol": 0.11, "rev-vdW-DF2": 0.2}, {"member": "4 atoms", "note": "In PBEsol its lone adatom is another, from a wider search. Its own record lists doubts.", "r²SCAN+rVV10": 0.52, "PBEsol": 0.58, "rev-vdW-DF2": 0.77}, {"member": "5 atoms", "note": "In PBEsol its lone adatom is another, from a wider search. Its own record lists doubts.", "r²SCAN+rVV10": 0.2, "PBEsol": 0.13, "rev-vdW-DF2": 0.4}, {"member": "6 atoms", "note": "In PBEsol its lone adatom is another, from a wider search. Its own record lists doubts.", "r²SCAN+rVV10": 0.99, "PBEsol": 1.0, "rev-vdW-DF2": 1.08}], "agreement": {"margin": 0.05, "all methods": {"on_each_member's_sign": {"agree": 5, "disagree": 0}, "on_each_pair's_order": {"agree": 9, "disagree": 0, "too_close_to_tell": 1}}, "PBEsol against r²SCAN+rVV10": {"on_each_member's_sign": {"agree": 5, "disagree": 0}, "on_each_pair's_order": {"agree": 9, "disagree": 0, "too_close_to_tell": 1}, "mean_difference": -0.006, "mean_absolute_difference_as_percent_of_the_mean_size": 5.8, "mean_absolute_difference_in_changes_between_members_as_percent_of_their_mean_size": 9.3}, "rev-vdW-DF2 against r²SCAN+rVV10": {"on_each_member's_sign": {"agree": 5, "disagree": 0}, "on_each_pair's_order": {"agree": 9, "disagree": 0, "too_close_to_tell": 1}, "mean_difference": 0.148, "mean_absolute_difference_as_percent_of_the_mean_size": 22.6, "mean_absolute_difference_in_changes_between_members_as_percent_of_their_mean_size": 15.3}}}, {"quantity": "heaped less flat, for the whole cluster (positive if flat is lower), in eV", "methods_and_checks": ["Slab DFT in our DFT code, on the lowest flat and heaped clusters that a search with learned potentials and DFT found. Each semilocal method relaxed those, and any hybrid's or VASP's values are single points. A positive binding is a gain. One that breaks or much stretches a bond of the slab counts as reacted, and is used only where no other was found, or where most clusters react. A cluster is heaped if an atom sits on top of others, or stands over 1.2 Å above one and clearly further from the slab, so an upright one counts. Any other is called flat, and can be tilted, puckered or even three-dimensional. Either may be a saddle. This method missed our own marks against measurements. In r²SCAN+rVV10, dimers' binding on metals had a median error of 47% (0.09 eV; always guessing the measured median gives 34%), too strong in 6 of 14, with the right sign in 10 of 11 changes over 0.1 eV. Lone atoms' binding, nearly all on metals, had a median error of 26% (0.53 eV; always guessing the measured median gives 15%), too strong in 21 of 26, with the right sign in 48 of 62 changes over 0.1 eV. Whether the flat cluster of six is the lower gave the observed wetting in 50 of 59 pairs, and wrongly said 'wets' in 9 and 'does not wet' in 0, while guessing that metals alone are wetted gets 50. No nitride, silica or passivated face was among these. The search can miss a form's lowest cluster, and the slab, its mesh or a sheet's cell can be too small. A search of twice the effort from another seed, on 25 random pairs whose surface mostly stays intact, ended over 0.1 eV lower for 8 of 129 structures and as much higher for 1 (by at most 1.2 eV, or 11% of that one's binding against free atoms). It found 6 forms that the first hadn't, and missed 3. With a denser mesh (and a metal one layer thicker) or a wider sheet, the binding per atom of 12 clusters of four against free atoms moved by at most 0.09 eV (2%). Heaped less flat moved by at most 0.11 eV (10% of its mean size), but for one case whose new search missed the lowest heap, by 2.0 eV."], "members": [{"member": "3 atoms", "note": "In PBEsol its lone adatom is another, from a wider search. Its own record lists doubts.", "r²SCAN+rVV10": 1.15, "PBEsol": 1.16, "rev-vdW-DF2": 0.97}, {"member": "4 atoms", "note": "In PBEsol its lone adatom is another, from a wider search. Its own record lists doubts.", "r²SCAN+rVV10": 0.73, "PBEsol": 0.7, "rev-vdW-DF2": 0.54, "HSE06+D3(BJ)": 0.64}, {"member": "5 atoms", "note": "In PBEsol its lone adatom is another, from a wider search. Its own record lists doubts.", "r²SCAN+rVV10": 0.88, "PBEsol": 0.83, "rev-vdW-DF2": 0.86}, {"member": "6 atoms", "note": "In PBEsol its lone adatom is another, from a wider search. Its own record lists doubts.", "r²SCAN+rVV10": 0.73, "PBEsol": 0.7, "rev-vdW-DF2": 0.61, "HSE06+D3(BJ)": 0.65}], "agreement": {"margin": 0.05, "all methods": {"on_each_member's_sign": {"agree": 4, "disagree": 0}, "on_each_pair's_order": {"agree": 5, "disagree": 0, "too_close_to_tell": 1}}, "PBEsol against r²SCAN+rVV10": {"on_each_member's_sign": {"agree": 4, "disagree": 0}, "on_each_pair's_order": {"agree": 5, "disagree": 0, "too_close_to_tell": 1}, "mean_difference": -0.025, "mean_absolute_difference_as_percent_of_the_mean_size": 3.4, "mean_absolute_difference_in_changes_between_members_as_percent_of_their_mean_size": 12.8}, "rev-vdW-DF2 against r²SCAN+rVV10": {"on_each_member's_sign": {"agree": 4, "disagree": 0}, "on_each_pair's_order": {"agree": 5, "disagree": 0, "too_close_to_tell": 1}, "mean_difference": -0.127, "mean_absolute_difference_as_percent_of_the_mean_size": 14.6, "mean_absolute_difference_in_changes_between_members_as_percent_of_their_mean_size": 40.4}, "HSE06+D3(BJ) against r²SCAN+rVV10": {"on_each_member's_sign": {"agree": 2, "disagree": 0}, "on_each_pair's_order": {"agree": 0, "disagree": 0, "too_close_to_tell": 1}, "mean_difference": -0.085, "mean_absolute_difference_as_percent_of_the_mean_size": 11.6, "mean_absolute_difference_in_changes_between_members_as_percent_of_their_mean_size": null}}}]}